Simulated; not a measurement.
{"material": "Fm-3m Ag(111) on Pnma Sr₂Sn(100)", "family": "metals on semiconductors and insulators", "design": {"substrate": "Sr2Sn", "film": "Ag", "fit": 1}, "method": "One abrupt interface between two stoichiometric slabs in vacuum, at 0 K, with the film strained to the substrate. Indices are on the axes of each space group's standard setting. Each crystal was relaxed beforehand in r²SCAN+rVV10 in VASP. The learned potential PET-MAD ranked its faces and endings, and with D3 chose the arrangement, and but for magnetic metals and some other magnets set the film's thinning and inner displacements and each slab's far face, which DFT holds as they are. r²SCAN+rVV10 in our DFT code (PAW, 480 eV, dipole correction) relaxed up to 6 Å on each side of the interface, and the same atoms of each slab alone, for up to three pairs of endings. The values are those of the pair with the highest work of separation less the cost of its two cuts, which is the potential's less what the bare slabs gain in DFT. Band edges are those of the unstrained bulk crystals in HSE06, plus any spin–orbit shift from r²SCAN in VASP, lined up by the atoms' potentials in each slab's middle, and followed to the interface along any field there.", "check_against_measurements": {"summary": "The barriers were compared with published measurements on 249 pairs, whatever face was measured and with a pair's two barriers related by its measured gap, and were 0.45 eV off for electrons and 0.53 for holes (root mean square), with the largest misses on wide gaps. Their differences between two substrates under one metal beat predicting none, though for electrons only narrowly without the gaps of over 5 eV, but those between two metals on one substrate didn't: they were 0.44 eV off against 0.38, though 70% of those measured at 0.2 eV or more had the right sign. The works were compared with those of 62 pairs, mostly from liquid drops on ceramics or glass and then raised by 28% (the median by which the solid metals' calculated surface energies exceed their liquids' measured surface tensions), and were 0.76 J/m² too high on average, most of all on nitrides, SiC and diamond, and their differences were worse than predicting none (1.04 against 0.54 J/m²). The dipole is unchecked. Where two metals' barriers were calculated to differ by 0.65 eV or more, the measured difference was typically a third of that, so a ranking of metals is the calculation's, and may not hold in real contacts. The 25 electron barriers that were calculated at 0.6 eV or less, with 1.5 eV or more for holes, were 0.5 eV too low on average. About a fifth of the library was added after this comparison: most of its magnets, ordered alloys and semimetals, every crystal of over 24 atoms, and those with Pr, Nd or a noble gas. Eleven electron barriers with those metals, seven of them Cr's, were then 0.77 eV off, or 0.43 without Cr on BN, which was 2.2 eV too low. Three more were stopped unfinished.", "properties": {"electron barrier": {"bar": "missed, with an error in a change of substrate of 0.63 eV, against a bar of 0.40 and 1.31 for predicting no change", "least_change_taken_as_resolved": "0.65 eV"}, "hole barrier": {"bar": "missed, with an error in a change of substrate of 0.80 eV, against a bar of 0.40 and 1.71 for predicting no change", "least_change_taken_as_resolved": "0.8 eV"}}, "failed": {"a barrier's change between two metals on one substrate": "an error of 0.44 eV, against a bar of 0.40 and 0.38 for predicting no change", "work of separation": "an error in a change of 1.04 J/m², against a bar of 0.45 and 0.54 for predicting no change"}}, "warnings": ["Nothing tests how far the two crystals would react in time, or whether this interface could be grown. Other faces, endings or oxygen contents can give very different values."], "caution": "Some of these results are doubtful; see the notes after them.", "substrate": {"formula": "Sr2Sn", "space_group": "Pnma", "lattice_lengths_A": [8.388, 5.35, 10.078], "face": "(100)", "cells_in_the_ending": 1, "outer_planes_before_relaxing": "Sr, Sr at 1.1 Å, Sn₂ at 1.9 Å, Sr at 2.7 Å", "on_the_relaxed_bare_face": "each element's outermost atom lies at a depth of 0.0 Å for Sr and 1.3 Å for Sn", "hse06_gap_eV": 0.53, "r2scan_rvv10_gap_without_spin_orbit_coupling_eV": 0.47, "spin_orbit_coupling_included": true, "bare_ionisation_energy_eV": 2.36, "bare_electron_affinity_eV": 1.83}, "film": {"formula": "Ag", "space_group": "Fm-3m", "lattice_lengths_A": [4.083, 4.083, 4.083], "face": "(111)", "cells_in_the_ending": 1, "outer_planes_before_relaxing": "Ag, Ag at 2.4 Å", "note": "The lattice lengths are the unstrained crystal's, and the bare levels the strained film's.", "bare_work_function_eV": 4.49}, "fit": "15 cells of Ag(111) on 2 of Sr₂Sn(100), with [31-4] along [001], in 107.8 Å² and 147 atoms; the film is strained by +3.4% and −3.7% in the plane and +0.3% along its normal", "values": {"electron_barrier_eV": 0.21, "hole_barrier_eV": 0.32, "work_of_separation_J_per_m2": 1.04, "shortest_distance_across_A": 2.78, "interface_dipole_eV": 2.45}, "standard_errors": {}, "definitions": {"electron_barrier_eV": "The substrate's conduction edge less the Fermi level.", "hole_barrier_eV": "The Fermi level less the substrate's valence edge.", "work_of_separation_J_per_m2": "The energy to part the interface into two relaxed slabs, with the film still strained.", "shortest_distance_across_A": "The shortest distance between an atom of the substrate and one of the film.", "interface_dipole_eV": "How far joining raises the film's levels against the substrate's, from where a common vacuum level puts them."}, "search": ["the learned potential PET-MAD, with D3's dispersion, relaxed 32 placings, and has a work of separation of 1.09 J/m² for this one", "Sr₂Sn ends, before relaxing and in one cell of its face, in Sr, Sr at 1.1 Å, Sn₂ at 1.9 Å, Sr at 2.7 Å"], "other_endings": [], "bonding": "shortest distance across 2.78 Å (Ag–Sr, the film's atom first); contacts within 1.17 times their covalent radii and 0.7 Å of both atoms' shortest: Ag–Sr 14.8 per nm² at 2.78–3.64 Å, Ag–Sn 4.6 per nm² at 3.04–3.15 Å", "structure": {"cell_A": [[0.0, 10.078, 0.0], [-10.701, 0.0, 0.0], [0.0, 0.0, 50.4]], "symbols": "Sr Sr Sn Sn Sr Sr Sr Sr Sn Sn Sr Sr Sr Sr Sn Sn Sr Sr Sr Sr Sn Sn Sr Sr Sr Sr Sn Sn Sr Sr Sr Sr Sn Sn Sr Sr Sr Sr Sn Sn Sr Sr Sr Sr Sn Sn Sr Sr Sr Sr Sn Sn Sr Sr Sr Sr Sn Sn Sr Sr Sr Sr Sn Sn Sr Sr Sr Sr Sn Sn Sr Sr Ag Ag Ag Ag Ag Ag Ag Ag Ag Ag Ag Ag Ag Ag Ag Ag Ag Ag Ag Ag Ag Ag Ag Ag Ag Ag Ag Ag Ag Ag Ag Ag Ag Ag Ag Ag Ag Ag Ag Ag Ag Ag Ag Ag Ag Ag Ag Ag Ag Ag Ag Ag Ag Ag Ag Ag Ag Ag Ag Ag Ag Ag Ag Ag Ag Ag Ag Ag Ag Ag Ag Ag Ag Ag Ag", "substrate_atoms": 72, "positions_from_the_learned_potential_A": [[-4.01, 8.2, 7.53], [-4.01, 4.12, 8.01], [-1.33, 6.24, 8.8], [-4.01, 1.13, 9.25], [-1.33, 9.5, 9.96], [-1.33, 3.24, 10.94], [-4.01, 6.86, 11.39], [-4.01, 0.74, 12.55], [-1.34, 9.0, 13.33], [-4.01, 3.96, 13.35], [-1.34, 5.78, 14.13], [-1.34, 1.82, 15.26], [-4.01, 8.25, 15.62], [-4.01, 4.3, 16.75], [-1.34, 6.12, 17.53], [-4.01, 1.08, 17.55], [-1.34, 9.33, 18.32], [-1.34, 3.21, 19.45], [-4.01, 6.86, 19.81], [-4.01, 0.74, 20.94], [-1.34, 9.0, 21.72], [-4.01, 3.96, 21.74], [-1.34, 5.78, 22.52], [-1.34, 1.82, 23.65], [-4.01, 8.25, 24.01], [-4.01, 4.3, 25.14], [-1.34, 6.12, 25.91], [-4.01, 1.08, 25.93], [-1.33, 9.33, 26.76], [-1.32, 3.14, 27.64], [-3.99, 6.85, 28.21], [-4.02, 0.52, 29.41], [-1.38, 8.94, 30.13], [-4.02, 3.89, 29.83], [-1.3, 5.8, 30.86], [-1.41, 2.16, 31.18], [-9.36, 8.2, 7.53], [-9.36, 4.12, 8.01], [-6.68, 6.24, 8.8], [-9.36, 1.13, 9.25], [-6.68, 9.5, 9.96], [-6.68, 3.24, 10.94], [-9.36, 6.86, 11.39], [-9.36, 0.74, 12.55], [-6.69, 9.0, 13.33], [-9.36, 3.96, 13.35], [-6.69, 5.78, 14.13], [-6.69, 1.82, 15.26], [-9.36, 8.25, 15.62], [-9.36, 4.3, 16.75], [-6.69, 6.12, 17.53], [-9.36, 1.08, 17.55], [-6.69, 9.33, 18.32], [-6.69, 3.21, 19.45], [-9.36, 6.86, 19.81], [-9.36, 0.74, 20.94], [-6.69, 9.0, 21.72], [-9.36, 3.96, 21.74], [-6.69, 5.78, 22.52], [-6.69, 1.82, 23.65], [-9.36, 8.25, 24.01], [-9.36, 4.3, 25.14], [-6.69, 6.12, 25.91], [-9.36, 1.08, 25.93], [-6.7, 9.32, 26.8], [-6.71, 3.14, 27.61], [-9.39, 6.84, 28.18], [-9.37, 0.49, 29.58], [-6.66, 8.91, 30.18], [-9.37, 3.84, 29.84], [-6.72, 5.77, 30.76], [-6.64, 2.13, 31.13], [-10.66, 4.47, 42.87], [-1.54, 4.04, 40.51], [-0.99, 5.62, 38.17], [-10.38, 4.51, 35.79], [-1.32, 4.11, 33.61], [-7.81, 3.8, 42.87], [-9.39, 3.37, 40.51], [-8.84, 4.95, 38.17], [-7.62, 3.86, 35.91], [-9.21, 3.48, 32.88], [-4.95, 3.13, 42.87], [-6.54, 2.7, 40.51], [-5.98, 4.28, 38.17], [-4.62, 3.2, 35.9], [-6.26, 2.85, 33.81], [-0.67, 7.16, 42.87], [-2.26, 6.73, 40.51], [-1.7, 8.31, 38.17], [-0.42, 7.2, 35.81], [-2.05, 6.85, 33.59], [-8.52, 6.49, 42.87], [-10.1, 6.06, 40.51], [-9.55, 7.64, 38.17], [-8.3, 6.59, 35.85], [-9.83, 6.17, 33.45], [-5.67, 5.82, 42.87], [-7.25, 5.38, 40.51], [-6.7, 6.96, 38.17], [-5.37, 5.86, 35.8], [-7.06, 5.47, 33.66], [-2.81, 5.14, 42.87], [-4.4, 4.71, 40.51], [-3.84, 6.29, 38.17], [-2.59, 5.2, 35.84], [-4.12, 4.7, 32.8], [-1.39, 9.85, 42.87], [-2.97, 9.42, 40.51], [-2.42, 0.92, 38.17], [-1.24, 9.8, 35.78], [-2.71, 9.49, 32.94], [-9.23, 9.18, 42.87], [-0.12, 8.74, 40.51], [-10.26, 0.25, 38.17], [-9.09, 9.2, 35.62], [-10.61, 8.81, 32.87], [-6.38, 8.5, 42.87], [-7.96, 8.07, 40.51], [-7.41, 9.65, 38.17], [-6.22, 8.51, 35.66], [-7.71, 8.18, 32.99], [-3.53, 7.83, 42.87], [-5.11, 7.4, 40.51], [-4.56, 8.98, 38.17], [-3.37, 7.9, 35.79], [-4.86, 7.39, 33.3], [-9.95, 1.78, 42.87], [-0.83, 1.35, 40.51], [-0.28, 2.93, 38.17], [-9.62, 1.86, 35.88], [-0.45, 1.34, 33.73], [-7.09, 1.11, 42.87], [-8.68, 0.68, 40.51], [-8.12, 2.26, 38.17], [-6.86, 1.09, 35.84], [-8.43, 0.78, 33.42], [-4.24, 0.44, 42.87], [-5.82, 0.01, 40.51], [-5.27, 1.59, 38.17], [-4.04, 0.46, 35.74], [-5.55, 0.04, 33.27], [-2.1, 2.46, 42.87], [-3.68, 2.03, 40.51], [-3.13, 3.6, 38.17], [-1.86, 2.47, 35.86], [-3.5, 2.06, 33.49]], "relaxed_positions_A": [[-4.01, 8.2, 7.53], [-4.01, 4.12, 8.01], [-1.33, 6.24, 8.8], [-4.01, 1.13, 9.25], [-1.33, 9.5, 9.96], [-1.33, 3.24, 10.94], [-4.01, 6.86, 11.39], [-4.01, 0.74, 12.55], [-1.34, 9.0, 13.33], [-4.01, 3.96, 13.35], [-1.34, 5.78, 14.13], [-1.34, 1.82, 15.26], [-4.01, 8.25, 15.62], [-4.01, 4.3, 16.75], [-1.34, 6.12, 17.53], [-4.01, 1.08, 17.55], [-1.34, 9.33, 18.32], [-1.34, 3.21, 19.45], [-4.01, 6.86, 19.81], [-4.01, 0.74, 20.94], [-1.34, 9.0, 21.72], [-4.01, 3.96, 21.74], [-1.34, 5.78, 22.52], [-1.34, 1.82, 23.65], [-4.01, 8.25, 24.01], [-4.01, 4.3, 25.14], [-1.34, 6.12, 25.91], [-4.01, 1.08, 25.93], [-1.33, 9.33, 26.77], [-1.32, 3.15, 27.65], [-3.98, 6.84, 28.23], [-4.01, 0.54, 29.42], [-1.38, 8.95, 30.15], [-4.0, 3.91, 29.91], [-1.28, 5.82, 30.89], [-1.4, 2.16, 31.21], [-9.36, 8.2, 7.53], [-9.36, 4.12, 8.01], [-6.68, 6.24, 8.8], [-9.36, 1.13, 9.25], [-6.68, 9.5, 9.96], [-6.68, 3.24, 10.94], [-9.36, 6.86, 11.39], [-9.36, 0.74, 12.55], [-6.69, 9.0, 13.33], [-9.36, 3.96, 13.35], [-6.69, 5.78, 14.13], [-6.69, 1.82, 15.26], [-9.36, 8.25, 15.62], [-9.36, 4.3, 16.75], [-6.69, 6.12, 17.53], [-9.36, 1.08, 17.55], [-6.69, 9.33, 18.32], [-6.69, 3.21, 19.45], [-9.36, 6.86, 19.81], [-9.36, 0.74, 20.94], [-6.69, 9.0, 21.72], [-9.36, 3.96, 21.74], [-6.69, 5.78, 22.52], [-6.69, 1.82, 23.65], [-9.36, 8.25, 24.01], [-9.36, 4.3, 25.14], [-6.69, 6.12, 25.91], [-9.36, 1.08, 25.93], [-6.7, 9.32, 26.8], [-6.7, 3.15, 27.63], [-9.38, 6.82, 28.2], [-9.36, 0.49, 29.58], [-6.65, 8.94, 30.21], [-9.36, 3.84, 29.91], [-6.72, 5.8, 30.79], [-6.63, 2.15, 31.16], [-10.67, 4.43, 42.85], [-1.55, 4.0, 40.49], [-1.0, 5.58, 38.15], [-10.37, 4.5, 35.79], [-1.32, 4.12, 33.62], [-7.82, 3.76, 42.85], [-9.4, 3.33, 40.49], [-8.85, 4.91, 38.15], [-7.63, 3.86, 35.89], [-9.21, 3.49, 32.95], [-4.96, 3.09, 42.85], [-6.55, 2.66, 40.49], [-5.99, 4.23, 38.15], [-4.62, 3.19, 35.9], [-6.26, 2.86, 33.83], [-0.68, 7.12, 42.85], [-2.27, 6.69, 40.49], [-1.71, 8.27, 38.15], [-0.42, 7.18, 35.82], [-2.05, 6.86, 33.61], [-8.53, 6.45, 42.85], [-10.11, 6.01, 40.49], [-9.56, 7.59, 38.15], [-8.31, 6.59, 35.84], [-9.84, 6.19, 33.47], [-5.68, 5.77, 42.85], [-7.26, 5.34, 40.49], [-6.71, 6.92, 38.15], [-5.38, 5.84, 35.79], [-7.06, 5.47, 33.67], [-2.82, 5.1, 42.85], [-4.41, 4.67, 40.49], [-3.85, 6.25, 38.15], [-2.6, 5.19, 35.83], [-4.11, 4.71, 32.89], [-1.4, 9.8, 42.85], [-2.98, 9.37, 40.49], [-2.43, 0.88, 38.15], [-1.26, 9.78, 35.77], [-2.73, 9.49, 32.95], [-9.24, 9.13, 42.85], [-0.12, 8.7, 40.49], [-10.27, 0.2, 38.15], [-9.12, 9.2, 35.6], [-10.61, 8.82, 32.8], [-6.39, 8.46, 42.85], [-7.97, 8.03, 40.49], [-7.42, 9.61, 38.15], [-6.22, 8.5, 35.68], [-7.71, 8.19, 33.03], [-3.54, 7.79, 42.85], [-5.12, 7.36, 40.49], [-4.57, 8.94, 38.15], [-3.38, 7.88, 35.8], [-4.87, 7.39, 33.35], [-9.96, 1.74, 42.85], [-0.84, 1.31, 40.49], [-0.29, 2.89, 38.15], [-9.62, 1.85, 35.88], [-0.44, 1.31, 33.75], [-7.1, 1.07, 42.85], [-8.69, 0.64, 40.49], [-8.13, 2.22, 38.15], [-6.87, 1.08, 35.83], [-8.43, 0.79, 33.43], [-4.25, 0.4, 42.85], [-5.83, -0.03, 40.49], [-5.28, 1.55, 38.15], [-4.05, 0.44, 35.74], [-5.55, 0.03, 33.31], [-2.11, 2.41, 42.85], [-3.69, 1.98, 40.49], [-3.14, 3.56, 38.15], [-1.86, 2.46, 35.85], [-3.5, 2.05, 33.51]], "largest_force_eV_per_A": 0.041}, "notes_on_the_results": {"known_limit": "Against measurements of liquid metals on crystals with a gap, this method's works of separation did worse than predicting no change. They are those of ideal, clean faces, and can be many times the measured ones, above all on diamond, SiC and nitrides. "}, "run_times": ["structure search with the learned potential PET-MAD and D3 (147 atoms): 228 s on 16 vCPUs (AMD EPYC).", "r²SCAN+rVV10 potentials and edges of a bulk crystal in our DFT code (12 atoms): 5 s on 16 vCPUs (AMD EPYC).", "HSE06 band edges of a bulk crystal in our DFT code (12 atoms): 15 s on 16 vCPUs (Intel Xeon).", "r²SCAN+rVV10 relaxation of a slab in our DFT code, 3 runs (72 to 147 atoms): 58 to 500 s each on 16 vCPUs (AMD EPYC).", "r²SCAN+rVV10 single point of a slab in our DFT code (147 atoms): 390 s on 60 vCPUs (Intel Xeon).", "r²SCAN+rVV10 single point of a slab in our DFT code, 2 runs (72 to 75 atoms): 85 to 116 s each on 16 vCPUs (AMD EPYC)."]}